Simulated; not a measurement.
{"formula": "Y2IrGe6", "space_group": "Cmce", "property": "Bader charges", "method": {"name": "r²SCAN, with Bader's analysis of the density", "program": "our DFT code", "known_error": "In our tests on over 100 crystals, our DFT code's and VASP's mean charges of an element differed by 0.01 e in the median, and by about 0.3 e at most, in perchlorates, where our DFT code's match a calculation with all the electrons."}, "notes": ["Sites are numbered by element in the order of the structure's list, and are given only where an element's atoms differ by 0.05 e or more.", "A Bader charge is not an oxidation state: in a salt it's usually smaller, and in an alloy it also counts how the atoms share the space.", "Our own script averages the atoms' charges, and gives any maximum of the density on a bond between two like atoms of a non-metal or metalloid to those atoms.", "Electrons between the atoms, as in an electride, count as an atom's unless the density has a maximum there.", "The values leave out spin–orbit coupling."], "structure": {"cell": {"a": 8.09, "b": 7.979, "c": 22.067}, "sites": [["Y", "16g", 0.2504, 0.1232, 0.0843], ["Ir", "8f", 0, 0.1253, 0.8608], ["Ge", "8f", 0, 0.0997, 0.3061], ["Ge", "8f", 0, 0.1205, 0.5377], ["Ge", "8f", 0, 0.127, 0.9691], ["Ge", "8f", 0, 0.1492, 0.1936], ["Ge", "16g", 0.2264, 0.1259, 0.6939]], "relaxed_in": "r²SCAN", "starting_structure": "a guess, made by putting other elements into another crystal's structure, and relaxing or resizing it with learned potentials"}, "values": {"mean_charges_e": {"Y": 1.71, "Ir": -1.4, "Ge": -0.34}, "charges_of_unlike_sites_e": {"Ge1": -0.09, "Ge2": -1.04, "Ge3": -0.6, "Ge4": -0.09, "Ge5": -0.11}, "mean_basin_volumes_Å3": {"Y": 15.5, "Ir": 23.0, "Ge": 20.7}}, "ground_state": {"method": "r²SCAN", "program": "our DFT code", "energy_above_hull_meV_per_atom": 0, "magnetic_order": "none"}, "run_times": {"this_property": ["Our DFT code, r²SCAN single point with Bader charges (36 atoms, 144 k-points): 33 s on 16 vCPUs (AMD EPYC)."]}}